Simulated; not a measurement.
{"formula": "NbRh4Pt4", "space_group": "I4/mmm", "property": "Bader charges", "method": {"name": "r²SCAN, with Bader's analysis of the density", "program": "our DFT code", "known_error": "In our tests on over 100 crystals, our DFT code's and VASP's mean charges of an element differed by 0.01 e in the median, and by about 0.3 e at most, in perchlorates, where our DFT code's match a calculation with all the electrons."}, "notes": ["A Bader charge is not an oxidation state: in a salt it's usually smaller, and in an alloy it also counts how the atoms share the space.", "Our own script averages the atoms' charges, and gives any maximum of the density on a bond between two like atoms of a non-metal or metalloid to those atoms.", "Electrons between the atoms, as in an electride, count as an atom's unless the density has a maximum there.", "The values leave out spin–orbit coupling."], "values": {"mean_charges_e": {"Nb": 1.69, "Rh": 0.0, "Pt": -0.43}, "mean_basin_volumes_Å3": {"Nb": 11.2, "Rh": 14.2, "Pt": 16.1}}, "structure": {"cell": {"a": 8.225, "c": 3.918}, "sites": [["Nb", "2a", 0, 0, 0], ["Rh", "8i", 0.3332, 0, 0], ["Pt", "8h", 0.3349, 0.3349, 0]], "relaxed_in": "r²SCAN", "starting_structure": "a guess, made by putting other elements into another crystal's structure, and relaxing or resizing it with learned potentials"}, "ground_state": {"method": "r²SCAN", "program": "our DFT code", "energy_above_hull_meV_per_atom": 0, "magnetic_order": "none"}, "run_times": {"this_property": ["Our DFT code, r²SCAN single point with Bader charges (9 atoms, 648 k-points): 33 s on 4 vCPUs (Intel Xeon)."]}}